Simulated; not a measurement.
{"formula": "Hf4Ru3Ir", "space_group": "I4/mmm", "property": "plasma frequency and Fermi velocity", "method": {"name": "r²SCAN", "program": "The DFT code and BoltzTraP2 26.3.1", "known_error": "In our tests on 28 metals, its plasma frequencies missed the measured ones by 13% in the median and were mostly too high, most of all in the magnets Fe and FeSn, at 1.7 and 2.6 times the measured."}, "notes": ["BoltzTraP2 interpolated the bands from 851 irreducible k-points. The sums over the Fermi surface are at 300 K, without spin–orbit coupling. The plasma frequency is Drude's, unscreened. All electrons are taken to have one mean free path λ, which isn't calculated. Correlations that make electrons heavier are left out.", "These are the figures of the magnetic order that is given, and can change much with that order."], "caution": "The crystal's structure or ground state is in some doubt; see the notes after the results.", "values": {"plasma_frequency_eV": 4.35, "rms_fermi_velocity_1e5_m_per_s": 5.55, "resistivity_times_mean_free_path_1e-16_ohm_m2": 15.7, "lowest_plasma_frequency_eV": 3.77, "highest_plasma_frequency_eV": 4.61, "resistivity_times_mean_free_path_along_best_axis_1e-16_ohm_m2": 13.8, "resistivity_times_mean_free_path_along_worst_axis_1e-16_ohm_m2": 21.4, "spin_polarisation_of_current_percent": 15}, "structure": {"cell": {"a": 4.591, "c": 12.881}, "sites": [["Hf", "8g", 0, 0.5, 0.1256], ["Ru", "2a", 0, 0, 0], ["Ru", "4e", 0, 0, 0.2499], ["Ir", "2b", 0, 0, 0.5]], "relaxed_in": "r²SCAN", "starting_structure": "a guess, made by putting other elements into another crystal's structure, and relaxing or resizing it with learned potentials"}, "ground_state": {"method": "r²SCAN", "program": "dft", "energy_above_hull_meV_per_atom": 28, "magnetic_order": "ferromagnetic", "kind_of_order_is_decided_in_this_method": false}, "notes_on_the_results": {"notes": ["The plasma frequency is 4.61 eV in the ab plane and 3.77 along c, with a root mean square of 4.35.", "The resistivity times λ is 13.8 × 10⁻¹⁶ Ω m² in the ab plane and 21.4 along c, with a harmonic mean of 15.7.", "The mean plasma frequency is 3.30 eV for the majority spin and 2.84 eV for the minority spin, which add in squares. In these sums the two spins have 0.23 and 0.17 states per eV and atom, with root-mean-square velocities of 5.56 and 5.55 × 10⁵ m/s. With one relaxation time, the current's spin polarisation is 15%, in favour of the majority spin.", "The remaining notes are on the crystal's structure and ground state.", "The magnetic order is undecided, since the lowest states are too close to rank with confidence. DFT often gives a metal weak moments that the real one lacks, so this one's may not be real."]}, "run_times": {"this_property": ["r²SCAN single point with band energies, 8 runs (8 atoms, 784 k-points, spin-polarised): from 24 s (bands at 65 k-points) to 39 s (bands at 426 k-points) on 16 vCPUs, summing to 4.5 min.", "BoltzTraP2, band interpolation and Boltzmann transport, 4 runs (8 atoms): from 9 s (15 bands, 65 irreducible k-points) to 12 s (14 bands, 851 irreducible k-points) on 4 vCPUs (AMD EPYC), summing to 42 s.", "Together these used 74 vCPU-minutes."]}}